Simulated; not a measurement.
{"film": "amorphous In–Ga–Zn oxide (In:Ga:Zn = 4:2:3)", "defect": "an oxygen vacancy", "series": "Oxygen vacancies in amorphous In–Ga–Zn oxide (In:Ga:Zn = 4:2:3), from site to site", "method": "Plane-wave PAW DFT in our DFT code, at the one k-point (¼, ¼, ¼) and at the film's own fixed lattice. r²SCAN found the structures, with the middle of a smooth cutoff at 330 eV in the searches and then at 540 eV. HSE06, DD-PBE0 and HISS are single points at those structures, at 510 eV. DD-PBE0 has 1/ε∞ = 0.267 of exact exchange, by the film's calculated ε∞, and HISS is a double range-separated hybrid. An even number of electrons was relaxed without spin, and then tested for a lower magnetic state in r²SCAN, but in the hybrids only at saddles with a narrow gap. \"HSE06, relaxed\" is no single point, but has each structure converged again in HSE06. At each charge DFT relaxed starting structures about the site, and for a full shell that stayed there a learned potential proposed more. The lowest form at the site was taken, which needn't be the lowest in the cell. Where hops were searched, it then settled, step by step, into any lower minimum that it reaches with its electrons kept, either over less than 0.2 eV or, if that minimum is no hop away, by a way no higher than its lowest hop. Values are for the settled form unless they say otherwise. A vacancy lies at that O site of the perfect film which is left over when all O are matched to those by the least movement, so it can move while trapped electrons stay on some of the same metals. An ionised one often settles at another site, and its main level then includes that move. Annealing, which wasn't done, would let an ionised one find lower sites and the glass close up further about it, and so raise its levels. A hop moves an O or H by over 1.5 Å to another site, or changes what an H is bonded to. It keeps any trapped electrons at every minimum and saddle on its way, and in r²SCAN has a barrier back of at least 0.15 eV. Its barrier is r²SCAN's highest saddle over the start, with no zero-point energy or correction for images. Where it has several, those within 0.1 eV of that one were tested too, and some lower ones, as where its prefactor is large. Its rate adds the waiting time over any of them that lengthens the wait by a quarter or more in some method. An untested one may still be the slowest. A rate is along that one way, and counts no time in any minimum but the start. A hop's end may fall further. A single hop may be undone, so these aren't the activation energies of diffusion. Climbing-image nudged elastic bands (NEBs) ran towards the likeliest neighbouring minima. A saddle was sought at each hump, and any that converged was relaxed down both sides, until saddles, or NEBs with no hump, joined the two ends, or a few rounds had run. The lowest hops found are given, with each sort of end in turn. Rates are from harmonic transition-state theory with quantum modes and no thermal expansion, times Skodje and Truhlar's tunnelling factor for a parabolic barrier. A prefactor is one saddle's rate divided by exp(−barrier/kT), so it includes the zero-point energy, which the barrier leaves out. Every method's rate has r²SCAN's prefactor, in which any other mode within 15 cm⁻¹ of zero counts as 15. The modes are the whole cell's, at the lower cutoff. Structures and charges are r²SCAN's. In, Ga and Zn count as bonded to O within 2.65, 2.35 and 2.5 Å, and to H within 2.45, 2.2 and 2.25. A bond to O is broken or made if it passes that by 0.15 Å on both sides. Coordinates are in Å from the O, the vacant site, the H or the middle of two H.", "film's_making": "The film is modelled by 6 cubic, periodic and stoichiometric cells of 168 atoms, with no surface and no hydrogen of their own. A learned potential cooled each from a melt, at 10 K/ps from 1,900 to 700 K, at no pressure. 2 more of this film's cells were dropped for beginning to crystallise. r²SCAN relaxed the cells to zero pressure, though a cube keeps a shear stress of about 1 GPa, and aged them: it put a vacancy (neutral, and +2) or a proton at each O, or a hydride beside each metal atom, relaxed, undid that and relaxed again, and kept any form that was over 0.04 eV lower with no O–O or metal–metal bond. A wider search can still find lower ones. A sputtered or ALD film isn't made so, and its structure may differ.", "known_errors": "At 34 sites r²SCAN's search was repeated with twice the effort and another seed. Of their 50 lowest barriers, 37 stayed within 0.05 eV. The rest moved by a median of 24%, and three several-fold, mostly as the defect began in another form. At the full cutoff and with opposite finite differences, 12 hops' r²SCAN prefactors moved by 0.08 of a decade (root mean square; 20%), but the harmonic approximation itself wasn't tested. Converged again in cells eight times as large, in r²SCAN at the lower cutoff, 61 barriers moved by 0.10 eV (root mean square; 12% of their mean), and most where the defect rearranges the film widely. Nine more had saddles whose filled level lay over r²SCAN's conduction edge or within 0.3 eV of it, and at least four of those ionised. Even with their electrons kept at the defect, the nine fell by 25% on average (17% in HSE06 at those structures), and two by over 75%. At the same structures, 31 r²SCAN barriers differed in VASP by 0.05 eV (root mean square; 6%). Against the RPA at the same structures, 36 barriers of defects with H were on average 12% lower in r²SCAN, and 7 to 8% in HSE06 and DD-PBE0, while HISS's scattered by 12%. For 24 of bare vacancies, the root mean square difference was 5% in HSE06 and DD-PBE0, 10% in r²SCAN and 14% in HISS. ", "lab_check": "We found no measured barrier or rate that is known to be this defect's, so these values are unchecked. Models of films' anneals and transistors' drift that were built on like calculations have missed their tests against measurements.", "cell": {"atoms": "In32 Ga16 Zn24 O96", "side_Å": 12.93, "film's_density_g/cm³": 6.04}, "site": "cell 2, site 107 (InGaZn2), an O that was chosen at random, apart from its cell's others", "charges": [{"charge": "+2", "start": {"vacant_O_site_in_the_perfect_film": {"its_metals_(and_how_many_O_each_has)": "Ga at 1.88 Å (4 O), Zn at 2.05 Å (4 O), Zn at 2.06 Å (5 O), In at 2.41 Å (5 O)", "Bader_charge_e": -1.31, "electron's_potential_energy_over_the_mean_at_O_eV": -0.72}}, "search": "12 relaxations at neighbouring places, 49 NEBs and 57 saddles", "hops": [{"hop": "the vacancy moves", "saddles_on_the_way": 2, "at_the_highest": "a rearrangement on the way", "film's_change": {"furthest_move": "O by 1.67 Å", "move_over_0.5_Å": "9 O, 2 In and 2 Ga", "bonds_broken": "4 In–O and 3 Ga–O", "bonds_made": "3 In–O, 1 Ga–O and 1 Zn–O"}, "saddle": {"its_unstable_mode_moves_most": "Ga", "moving_O's_metals": "Ga at 1.79 Å (4 O), Zn at 2.00 Å (4 O), Zn at 2.05 Å (5 O)", "atoms_within_3.5_Å_of_the_moving_O_xyz": "O 0.00 0.00 0.00; Ga -1.34 0.85 0.82; Zn 1.13 0.20 -1.64; Zn 1.78 -0.29 0.98; O 1.47 -2.25 0.20; Ga -0.15 -2.58 0.83; O 2.68 0.60 -0.56; O -2.93 0.64 -0.14; O -1.01 2.68 0.95; O 0.76 -1.41 -2.72; O 2.01 1.63 1.82; O -2.01 0.20 2.45; O -1.93 -2.52 0.53", "imaginary_wavenumber_cm⁻¹": 120}, "end": {"metals_about_the_emptied_site": "Ga2Zn2"}, "end_over_the_start_eV": {"r²SCAN": 0.62, "HSE06": 0.58, "DD-PBE0": 0.59, "HISS": 0.58, "HSE06, relaxed": 0.58}, "barrier_eV": {"r²SCAN": 0.96, "HSE06": 0.89, "DD-PBE0": 0.9, "HISS": 0.86, "HSE06, relaxed": 0.88}, "barrier's_range_across_methods": {"eV": 0.1, "percent_of_their_mean": 11}, "repeats": [{"method": "Exact exchange with RPA correlation in our DFT code, on r²SCAN's orbitals, with a screening cutoff of 200 eV and at the same k-point and structures. The program warns of so coarse a mesh, but in one InGaZnO₄ cell a 2×2×2 one moved a level and two barriers by under 0.01 eV (about 1% of a barrier).", "barrier_eV": 0.98}], "zero-point_change_eV": -0.01, "other_saddles_that_slow_it": [{"over_r²SCAN's_highest_eV": {"r²SCAN": -0.04, "HSE06": 0.0, "DD-PBE0": 0.0, "HISS": 0.0}, "imaginary_wavenumber_cm⁻¹": 136, "zero-point_change_eV": -0.02, "prefactor_THz": {"100 °C": 170.0, "250 °C": 180.0, "400 °C": 180.0}}], "rates": {"100 °C": {"prefactor_THz": 64.0, "log10_of_the_rate_per_second": {"r²SCAN": 0.8, "HSE06": 1.6, "DD-PBE0": 1.6, "HISS": 2.1, "HSE06, relaxed": 1.7}, "range_in_decades": 1.3}, "250 °C": {"prefactor_THz": 67.0, "log10_of_the_rate_per_second": {"r²SCAN": 4.5, "HSE06": 5.1, "DD-PBE0": 5.0, "HISS": 5.4, "HSE06, relaxed": 5.2}, "range_in_decades": 0.9}, "400 °C": {"prefactor_THz": 69.0, "log10_of_the_rate_per_second": {"r²SCAN": 6.6, "HSE06": 7.0, "DD-PBE0": 7.0, "HISS": 7.3, "HSE06, relaxed": 7.1}, "range_in_decades": 0.7}}, "notes": ["Its rates count the other saddle given too, while the barrier and the prefactor beside them are those of r²SCAN's highest alone. A height over it is from single points at both saddles, as the search left them, with spin tested only at a narrow gap. Relaxed HSE06 takes HSE06's."]}, {"hop": "the vacancy moves", "saddles_on_the_way": 5, "at_the_highest": "a rearrangement on the way", "film's_change": {"furthest_move": "O by 3.10 Å", "move_over_0.5_Å": "9 O, 4 Zn, 4 In and 1 Ga", "bonds_broken": "7 In–O, 1 Ga–O and 6 Zn–O", "bonds_made": "4 In–O and 8 Zn–O"}, "saddle": {"its_unstable_mode_moves_most": "Zn", "moving_O's_metals": "Zn at 2.02 Å (4 O), In at 2.17 Å (5 O), In at 2.28 Å (6 O)", "imaginary_wavenumber_cm⁻¹": 51}, "end": {"metals_about_the_emptied_site": "In3Zn"}, "end_over_the_start_eV": {"r²SCAN": -1.29, "HSE06": -1.62, "DD-PBE0": -1.63, "HISS": -1.9, "HSE06, relaxed": -1.62}, "barrier_eV": {"r²SCAN": 1.18, "HSE06": 1.12, "DD-PBE0": 1.13, "HISS": 1.01, "HSE06, relaxed": 1.12}, "barrier's_range_across_methods": {"eV": 0.17, "percent_of_their_mean": 15}, "zero-point_change_eV": 0.02, "other_saddles_that_slow_it": [{"over_r²SCAN's_highest_eV": {"r²SCAN": -0.06, "HSE06": -0.12, "DD-PBE0": -0.13, "HISS": -0.17}, "imaginary_wavenumber_cm⁻¹": 106, "zero-point_change_eV": 0.04, "prefactor_THz": {"100 °C": 4.9, "250 °C": 6.5, "400 °C": 7.3}}, {"over_r²SCAN's_highest_eV": {"r²SCAN": -0.07, "HSE06": -0.08, "DD-PBE0": -0.09, "HISS": -0.09}, "imaginary_wavenumber_cm⁻¹": 76, "zero-point_change_eV": 0.02, "prefactor_THz": {"100 °C": 9.9, "250 °C": 12.0, "400 °C": 13.0}}], "rates": {"100 °C": {"prefactor_THz": 30.0, "log10_of_the_rate_per_second": {"r²SCAN": -2.9, "HSE06": -1.8, "DD-PBE0": -1.9, "HISS": -0.3, "HSE06, relaxed": -1.8}, "range_in_decades": 2.6}, "250 °C": {"prefactor_THz": 37.0, "log10_of_the_rate_per_second": {"r²SCAN": 1.7, "HSE06": 2.5, "DD-PBE0": 2.5, "HISS": 3.6, "HSE06, relaxed": 2.5}, "range_in_decades": 2.0}, "400 °C": {"prefactor_THz": 40.0, "log10_of_the_rate_per_second": {"r²SCAN": 4.2, "HSE06": 4.8, "DD-PBE0": 4.8, "HISS": 5.7, "HSE06, relaxed": 4.8}, "range_in_decades": 1.6}}, "notes": ["Its rates count the other saddles given too, while the barrier and the prefactor beside them are those of r²SCAN's highest alone. A height over it is from single points at both saddles, as the search left them, with spin tested only at a narrow gap. Relaxed HSE06 takes HSE06's."]}, {"hop": "the vacancy moves", "saddles_on_the_way": 6, "film's_change": {"furthest_move": "O by 2.57 Å", "move_over_0.5_Å": "4 O, 6 Zn, 2 Ga and 2 In", "bonds_broken": "3 In–O, 2 Ga–O and 4 Zn–O", "bonds_made": "2 In–O, 1 Ga–O and 5 Zn–O"}, "saddle": {"its_unstable_mode_moves_most": "O", "moving_O's_metals": "Zn at 1.87 Å (4 O), Zn at 1.88 Å (3 O), Zn at 2.02 Å (5 O)", "atoms_within_3.5_Å_of_the_moving_O_xyz": "O 0.00 0.00 0.00; Zn -0.08 -1.55 1.03; Zn -1.21 0.47 -1.36; Zn 0.65 1.89 0.28; O -0.95 2.37 -1.11; O 0.33 1.64 2.28; O 1.71 1.71 -1.51; O 1.50 -1.39 2.15; Ga 2.60 0.05 -1.55; O -0.27 -3.13 -0.08; O -1.40 -0.67 -2.78; Ga -1.47 1.80 2.49; Zn 2.00 0.33 2.78", "imaginary_wavenumber_cm⁻¹": 107}, "end": {"metals_about_the_emptied_site": "InGaZn2"}, "end_over_the_start_eV": {"r²SCAN": -0.61, "HSE06": -0.81, "DD-PBE0": -0.82, "HISS": -0.99, "HSE06, relaxed": -0.8}, "barrier_eV": {"r²SCAN": 1.4, "HSE06": 1.22, "DD-PBE0": 1.2, "HISS": 0.99, "HSE06, relaxed": 1.22}, "barrier's_range_across_methods": {"eV": 0.41, "percent_of_their_mean": 34}, "zero-point_change_eV": 0.07, "rates": {"100 °C": {"prefactor_THz": 2.8, "log10_of_the_rate_per_second": {"r²SCAN": -6.5, "HSE06": -4.0, "DD-PBE0": -3.8, "HISS": -1.0, "HSE06, relaxed": -4.0}, "range_in_decades": 5.5}, "250 °C": {"prefactor_THz": 4.4, "log10_of_the_rate_per_second": {"r²SCAN": -0.8, "HSE06": 0.9, "DD-PBE0": 1.1, "HISS": 3.1, "HSE06, relaxed": 0.9}, "range_in_decades": 3.9}, "400 °C": {"prefactor_THz": 5.3, "log10_of_the_rate_per_second": {"r²SCAN": 2.2, "HSE06": 3.6, "DD-PBE0": 3.7, "HISS": 5.3, "HSE06, relaxed": 3.6}, "range_in_decades": 3.0}}}]}, {"charge": "0", "start": {"vacant_O_site_in_the_perfect_film": {"its_metals_(and_how_many_O_each_has)": "Ga at 1.88 Å (4 O), Zn at 2.05 Å (4 O), Zn at 2.06 Å (5 O), In at 2.41 Å (5 O)", "Bader_charge_e": -1.31, "electron's_potential_energy_over_the_mean_at_O_eV": -0.72}, "trapped_electrons": {"of_the_highest_filled_level": "Ga with 3 O has 17% (and gains 0.71 e), Zn with 3 O has 10% (and gains 0.27 e), Zn with 3 O has 10% (and gains 0.26 e)", "closest_of_those_metals": "Zn–Zn at 2.51 Å, against 2.76 in the perfect film"}}, "search": "13 relaxations at neighbouring places, 12 NEBs and 12 saddles", "ionising": "It can give electrons to the conduction band. In r²SCAN the lowest such way found has its top 0.67 eV over the start. That is only an upper bound, and has no rate, since the band lies well over its true edge at this k-point. That way is lower than any hop that was found at this charge, so in r²SCAN it would probably ionise first.", "hops": [{"hop": "the vacancy moves", "saddles_on_the_way": 1, "film's_change": {"furthest_move": "O by 3.06 Å", "move_over_0.5_Å": "1 O", "bonds_broken": "2 Ga–O and 1 Zn–O", "bonds_made": "1 In–O, 1 Ga–O and 1 Zn–O"}, "saddle": {"its_unstable_mode_moves_most": "O", "moving_O's_metals": "Ga at 1.89 Å (4 O), Zn at 1.97 Å (4 O), Ga at 2.14 Å (4 O), Zn at 2.17 Å (4 O)", "atoms_within_3.5_Å_of_the_moving_O_xyz": "O 0.00 0.00 0.00; Ga -1.36 0.04 1.31; Zn 1.25 -0.51 -1.44; Ga -0.28 2.08 -0.40; Zn 1.56 -0.54 1.40; O -1.42 1.85 1.05; O 2.71 -0.23 -0.18; O -2.91 -0.38 0.31; O 1.48 2.72 -0.29; Ga -0.22 -2.84 1.29; O 2.04 1.27 2.15; O 0.83 -2.12 -2.45; Zn 3.04 1.58 0.42; O 1.36 -3.17 0.52", "imaginary_wavenumber_cm⁻¹": 279}, "end": {"metals_about_the_emptied_site": "Ga2Zn2"}, "end_over_the_start_eV": {"r²SCAN": -0.25, "HSE06": -0.24, "DD-PBE0": -0.23, "HISS": -0.22, "HSE06, relaxed": -0.23}, "barrier_eV": {"r²SCAN": 2.43, "HSE06": 2.69, "DD-PBE0": 2.81, "HISS": 3.18, "HSE06, relaxed": 2.7}, "barrier's_range_across_methods": {"eV": 0.74, "percent_of_their_mean": 27}, "zero-point_change_eV": -0.07, "rates": {"100 °C": {"prefactor_THz": 800.0, "log10_of_the_rate_per_second": {"DD-PBE0": -23.1, "HISS": -28.0, "HSE06, relaxed": -21.5}, "range_in_decades": 6.5}, "250 °C": {"prefactor_THz": 640.0, "log10_of_the_rate_per_second": {"DD-PBE0": -12.3, "HISS": -15.8, "HSE06, relaxed": -11.2}, "range_in_decades": 4.6}, "400 °C": {"prefactor_THz": 580.0, "log10_of_the_rate_per_second": {"DD-PBE0": -6.3, "HISS": -9.0, "HSE06, relaxed": -5.4}, "range_in_decades": 3.6}}, "notes": ["At the saddle, in r²SCAN and HSE06, the highest filled level lies over the conduction edge or within 0.3 eV of it, so in a larger cell the band may take its electrons.", "At the saddle, in HISS, two electrons are unpaired, though the structure was found without spin."]}]}], "note_on_the_runs": "A run of rough relaxations has up to four, with the time of all and the steps of the longest.", "run_times": ["rough r²SCAN relaxations of a search, in our DFT code, 7 runs (167 atoms): 55 to 500 s each on 8 vCPUs (AMD EPYC).", "rough r²SCAN bands, with their saddles and descents, in our DFT code, 61 runs (167 atoms): 141 to 1,689 s each on 8 vCPUs (AMD EPYC, Intel Xeon).", "r²SCAN saddle search and single point, in our DFT code, 5 runs (167 atoms): 219 to 439 s each on 8 vCPUs (AMD EPYC).", "single points in HSE06, DD-PBE0, HISS, with the search for lower states, in our DFT code, 8 runs (167 atoms): 39 to 174 s each on one H200.", "HSE06 saddle search and single point, in our DFT code, 4 runs (167 atoms): 27 to 33 s each on one H200.", "r²SCAN relaxation and single point, in our DFT code, 4 runs (167 atoms): 196 to 222 s each on 8 vCPUs (AMD EPYC).", "HSE06 relaxation and single point, in our DFT code, 4 runs (167 atoms): 21 to 33 s each on one H200.", "the whole cell's rough r²SCAN force constants, by finite differences, in our DFT code, 6 runs (167 atoms): 160 to 201 s each on one H200.", "single point with r²SCAN, then the RPA, in our DFT code, 3 runs (167 atoms): 90 to 101 s each on one H200.", "the whole cell's rough r²SCAN force constants, by finite differences, in our DFT code, 3 runs (167 atoms): 174 to 193 s each on one H100.", "single points in r²SCAN, HSE06, DD-PBE0, HISS, with the search for lower states, in our DFT code, 6 runs (167 atoms): 41 to 70 s each on one H100."]}